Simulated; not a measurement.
{"formula": "Cs2CeTe3O12", "space_group": "R-3m", "property": "effective masses", "method": {"name": "r²SCAN without spin–orbit coupling or phonons, as the bare bands' conductivity masses, averaged over each edge's carriers at 300 K", "program": "The DFT code and BoltzTraP2 26.3.1", "known_error": "We have no test on f bands, whose masses depend strongly on the functional."}, "notes": ["A carrier's mass is the harmonic mean over directions.", "The distance to the next band is the least at one k-point, among the states within 0.1 eV of the edge.", "Coordinates of k are in the reciprocal axes of the conventional cell.", "The remaining notes are on the crystal's structure and ground state.", "The gap in r²SCAN is typically 20 to 30% too narrow, by our tests."], "caution": "Some of these results are doubtful; see the notes after them.", "values": {"electron_mass_mₑ": 1.8, "electron_masses_by_direction_mₑ": {"in the ab plane": 1.7, "along c": 1.8}, "electron_density_of_states_mass_mₑ": 1.7, "effective_density_of_conduction_states_at_300_K_per_cm3": 5.7e+19, "conduction_bottom_at": "zone-boundary point k = (0, 0, 1.5)", "distance_to_the_next_conduction_band_eV": 0.16, "hole_mass_mₑ": 2.3, "hole_masses_by_direction_mₑ": {"in the ab plane": 3.8, "along c": 1.3}, "hole_density_of_states_mass_mₑ": 6.2, "effective_density_of_valence_states_at_300_K_per_cm3": 3.8e+20, "valence_top_at": "zone-boundary point k = (0, 0.5, 1)", "distance_to_the_next_valence_band_eV": 0.0}, "structure": {"cell": {"a": 7.288, "c": 19.26}, "sites": [["Cs", "6c", 0, 0, 0.3808], ["Ce", "3a", 0, 0, 0], ["Te", "9d", 0.5, 0, 0.5], ["O", "18h", 0.1311, 0.8689, 0.1837], ["O", "18h", 0.1387, 0.8613, 0.9292]], "relaxed_in": "r²SCAN", "starting_structure": "a guess, made by putting other elements into another crystal's structure, and relaxing or resizing it with learned potentials"}, "ground_state": {"method": "r²SCAN", "program": "dft", "energy_above_hull_meV_per_atom": 0, "magnetic_order": "none"}, "notes_on_the_results": {"notes": ["The conduction band may be cerium's 4f, which r²SCAN misplaces."]}, "run_times": {"this_property": ["r²SCAN single point with band energies (18 atoms, 50 k-points, bands at 32 k-points): 17 s on 4 vCPUs (Intel Xeon).", "r²SCAN single point with band energies, 4 runs (18 atoms, 50 k-points): from 15 s to 22 s (both of those: bands at 320 k-points) on 16 vCPUs (AMD EPYC), summing to 72 s.", "BoltzTraP2, band interpolation and Boltzmann transport (18 atoms, 7 bands, 407 irreducible k-points): 6 s on 4 vCPUs (AMD EPYC).", "Together these used 21 vCPU-minutes."]}}